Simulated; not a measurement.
{"film": "amorphous In–Zn oxide (In:Zn = 1:2)", "defect": "one F in place of an O", "series": "F atoms in place of O in amorphous In–Zn oxide (In:Zn = 1:2), from site to site", "method": "Plane-wave PAW DFT in our DFT code, at the one k-point (¼, ¼, ¼) and at the film's own fixed lattice. r²SCAN found the structures, with the middle of a smooth cutoff at 330 eV in the searches and then at 540 eV. HSE06, DD-PBE0 and HISS are single points at those structures, at 510 eV. DD-PBE0 has 1/ε∞ = 0.249 of exact exchange, by the film's calculated ε∞, and HISS is a double range-separated hybrid. An even number of electrons was relaxed without spin, and then tested for a lower magnetic state in r²SCAN, but not in the hybrids. \"HSE06, relaxed\" is no single point, but has each structure converged again in HSE06. At each charge DFT relaxed starting structures about the site. Where a first round of those gave a form of the wanted sort, with an even number of electrons, a learned potential proposed more. The lowest form of that sort was taken, which needn't be the lowest in the cell. Where hops were searched, it then settled, step by step, into any lower minimum that it reaches with its charge kept, either over less than 0.2 eV or, if that minimum is no hop away, by a way no higher than its lowest hop. The film wasn't annealed about it. At +1 it's the ion F⁻ at the chosen O's site, or within 2.5 Å of it. At −1, r²SCAN searched for a form that traps two further electrons on metals, of which one lies within 4.2 Å of that site or of the ion. Where there is none, or the level (+1/−1) lies over the conduction edge, it's a shallow donor as far as this search shows, and any such trap is at most metastable. Its starts had the ion at or beside its site, so that form and level are for an ion that has had no time to diffuse away. Parting into a neutral vacancy and a distant ion is often lower, and is estimated apart, where both were calculated. That adds the vacancy's formation energy to that of the added ion that is its cell's lowest in r²SCAN, with no interaction or barrier. Charge 0 wasn't searched, since all three traps of one electron that we tested gave it to the band in a larger cell. A hop moves the defect by over 1.5 Å, or changes which anions are bonded to each other. It keeps its charge all the way, and in r²SCAN has a barrier back of at least 0.15 eV. Ways on which the charge leaves for a band weren't aimed at, and don't count. A move of under 2.5 Å counts only if the ion both loses a metal and gains one. Changing places with an O was hardly searched. A hop may only cross the void that it's in, and leaving that can take several times as much, so the lowest doesn't show how mobile it is. Its hops were aimed at places between the film's atoms. Most leave its own site vacant, though an O may move in. Those by way of a second vacancy, which may be far lower, weren't searched. A hop's barrier is r²SCAN's highest saddle over the start, with no zero-point energy or correction for images. Where it has several, those within 0.1 eV of that one were tested too, and some lower ones, as where its prefactor is large. Its rate adds the waiting time over any of them that lengthens the wait by a quarter or more in some method. An untested one may still be the slowest. A rate is along that one way, and counts no time in any minimum but the start. A hop's end may fall further. A single hop may be undone, so these aren't the activation energies of diffusion. Climbing-image nudged elastic bands (NEBs) ran towards the likeliest neighbouring minima. A saddle was sought at each hump, and any that converged was relaxed down both sides, until saddles, or NEBs with no hump, joined the two ends, or a few rounds had run. The lowest hops found are given, with each sort of end in turn. Rates are from harmonic transition-state theory with quantum modes and no thermal expansion, times Skodje and Truhlar's tunnelling factor for a parabolic barrier. A prefactor is one saddle's rate divided by exp(−barrier/kT), so it includes the zero-point energy, which the barrier leaves out. Every method's rate has r²SCAN's prefactor, in which any other mode within 15 cm⁻¹ of zero counts as 15. The modes are the whole cell's, at the lower cutoff. Structures and charges are r²SCAN's. A way that was still unjoined after a few rounds of NEBs was dropped, unless those put it under every joined hop, in which case more were run. In, Ga and Zn count as bonded to O, F or N within 2.65, 2.35 and 2.5 Å, and to Cl within 0.35 more. Two anions are bonded within 2.1 Å, or 2.3 with Cl. A metal's count of O leaves out an added O₂. Its bond to O is broken or made if it passes that length by 0.15 Å on both sides.", "film's_making": "The film is modelled by 7 cubic, periodic and stoichiometric cells of 156 atoms, with no surface and no hydrogen of their own. A learned potential cooled each from a melt, at 10 K/ps from 1,900 to 700 K, at no pressure. 1 more of this film's cells was dropped for beginning to crystallise. r²SCAN relaxed the cells to zero pressure, though a cube keeps a shear stress of about 1 GPa, and aged them: it put a vacancy (neutral, and +2) or a proton at each O, or a hydride beside each metal atom, relaxed, undid that and relaxed again, and kept any form that was over 0.04 eV lower with no O–O or metal–metal bond. A wider search can still find lower ones. A sputtered or ALD film isn't made so, and its structure may differ.", "known_errors": "At 14 sites of seven such defects in two compositions, r²SCAN's search was repeated with about twice the starts and paths. Two, of F and Cl in an O's place, found lower starts and hadn't ended. Of the others' 14 lowest barriers, eight stayed within 0.05 eV, and six fell, by 3 to 23%, so a lower hop is often missed. Converged again in cells four times as large, in r²SCAN at the lower cutoff, 13 barriers moved by 0.06 eV (root mean square; 4% of their mean), and one of them by about 20%. Another, which moves 26 atoms, didn't converge there. At the same structures, 94 r²SCAN barriers, none of them O₂'s, differed in VASP by 0.05 eV (root mean square; 4% of their mean), and the oxide ion's by 9%. Against the RPA at the same structures, 131 barriers of F, Cl, N₂ and the oxide ion differed by 8% in r²SCAN, 4% in HSE06, 5% in DD-PBE0 and 14% in HISS (root mean squares, over their mean of 1.3 eV). These defects' prefactors weren't tested, and nor was the harmonic approximation.", "lab_check": "We know of no measured barrier or rate that is surely this defect's, so these values are unchecked.", "cell": {"atoms": "In24 Zn48 O84", "side_Å": 12.46, "film's_density_g/cm³": 6.17}, "site": "cell 1, site 98 (In3Zn), an O that was chosen at random, apart from its cell's others, though its defect then led to a lower form of the cell", "charges": [{"charge": "+1", "start": {"it_is": "a fluoride ion", "its_anions": [{"atom": "F", "its_metals_(and_how_many_O_each_has)": "In at 2.19 Å (5 O), In at 2.22 Å (5 O), In at 2.27 Å (4 O)", "Bader_charge_e": -0.8}]}, "search": "18 relaxations at neighbouring places, 13 NEBs and 16 saddles, some of which may be the same", "hops": [{"hop": "F moves to another place", "its_move_Å": 3.31, "its_metals": {"kept": "In", "lost": "In2", "gained": "In2"}, "from_its_site_at_the_start_and_the_end_Å": [0.2, 3.2], "an_O_ends_within_1_Å_of_where_it_was": false, "saddles_on_the_way": 3, "film's_change": {"furthest_move": "F by 3.31 Å", "move_over_0.5_Å": "1 F, 4 O, 3 Zn and 1 In", "bonds_broken": "2 In–O and 3 Zn–O", "bonds_made": "2 In–O"}, "saddle": {"its_unstable_mode_moves_most": "F", "its_anions": [{"atom": "F", "its_metals_(and_how_many_O_each_has)": "In at 2.16 Å (4 O), In at 2.19 Å (5 O)", "Bader_charge_e": -0.79}], "atoms_within_3.5_Å_of_the_moving_F_xyz": "F 0.00 0.00 0.00; In 0.71 0.25 2.02; In 1.00 1.68 -0.98; O 1.75 -1.12 -1.63; O 1.39 1.99 1.10; O -1.09 2.06 -1.41; O -0.84 -1.02 2.42; In -2.72 0.83 -0.82; O -2.75 0.94 1.21; O -0.14 -3.23 -0.71; Zn -1.10 -2.33 -2.18; O -2.78 -1.06 -1.77", "imaginary_wavenumber_cm⁻¹": 42}, "end": {"it_is": "a fluoride ion", "its_anions": [{"atom": "F", "its_metals_(and_how_many_O_each_has)": "In at 2.27 Å (4 O), In at 2.29 Å (6 O), In at 2.33 Å (4 O)", "Bader_charge_e": -0.8}]}, "end_over_the_start_eV": {"r²SCAN": 0.77, "HSE06": 0.8, "DD-PBE0": 0.79, "HISS": 0.82, "HSE06, relaxed": 0.8}, "barrier_eV": {"r²SCAN": 1.02, "HSE06": 1.03, "DD-PBE0": 1.03, "HISS": 1.05, "HSE06, relaxed": 1.01}, "barrier's_range_across_methods": {"eV": 0.04, "percent_of_their_mean": 4}, "zero-point_change_eV": -0.02, "rates": {"100 °C": {"prefactor_THz": 490.0, "log10_of_the_rate_per_second": {"r²SCAN": 0.9, "HSE06": 0.8, "DD-PBE0": 0.8, "HISS": 0.5, "HSE06, relaxed": 1.0}, "range_in_decades": 0.6}, "250 °C": {"prefactor_THz": 510.0, "log10_of_the_rate_per_second": {"r²SCAN": 4.9, "HSE06": 4.8, "DD-PBE0": 4.8, "HISS": 4.6, "HSE06, relaxed": 5.0}, "range_in_decades": 0.4}, "400 °C": {"prefactor_THz": 520.0, "log10_of_the_rate_per_second": {"r²SCAN": 7.1, "HSE06": 7.0, "DD-PBE0": 7.0, "HISS": 6.8, "HSE06, relaxed": 7.1}, "range_in_decades": 0.3}}}], "barriers_of_the_other_hops_that_were_found,_in_r²SCAN_at_the_lower_cutoff_eV": [2.36, 2.74, 3.01, 3.04, 3.1], "notes": ["r²SCAN's search also met a minimum 0.44 eV under the start, with the defect 5.2 Å away and 4 of the atoms moved by over 0.5 Å."]}], "note_on_the_runs": "A run of rough relaxations has up to four, with the time of all and the steps of the longest.", "run_times": ["rough r²SCAN relaxations of a search, in our DFT code, 20 runs (156 atoms): 225 to 3,294 s each on 4 vCPUs (AMD EPYC, AMD EPYC 9755, Intel Xeon).", "rough r²SCAN bands, with their saddles and descents, in our DFT code, 48 runs (156 atoms): 196 to 3,690 s each on 4 vCPUs (AMD EPYC, AMD EPYC 9755, Intel Xeon).", "r²SCAN saddle search and single point, in our DFT code (156 atoms): 185 s on 8 vCPUs (AMD EPYC).", "single points in HSE06, DD-PBE0, HISS, with the search for lower states, in our DFT code, 2 runs (156 atoms): 35 to 104 s each on one H100.", "HSE06 saddle search and single point, in our DFT code (156 atoms): 31 s on one H100.", "r²SCAN relaxation and single point, in our DFT code (156 atoms): 153 s on 8 vCPUs (AMD EPYC).", "HSE06 relaxation and single point, in our DFT code (156 atoms): 26 s on one H100.", "the whole cell's rough r²SCAN force constants, by finite differences, in our DFT code, 2 runs (156 atoms): 156 to 183 s each on one H100."]}